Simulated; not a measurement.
{"material": "I-4 BPO₄(100) on P-4m2 Si₃Ge(112) [diamond structure (110)]", "family": "junctions of semiconductors and insulators", "design": {"substrate": "Si3Ge", "film": "BPO4", "fit": 1}, "method": "One abrupt interface between two stoichiometric slabs in vacuum, at 0 K, with the film strained to the substrate. Indices are on the axes of each space group's standard setting. Each crystal was relaxed beforehand in r²SCAN+rVV10 in VASP. The learned potential PET-MAD ranked its faces and endings, and with D3 chose the arrangement, and but for magnetic metals and some other magnets set the film's thinning and inner displacements and each slab's far face, which DFT holds as they are. r²SCAN+rVV10 in our DFT code (PAW, 480 eV, dipole correction) relaxed up to 6 Å on each side of the interface, and the same atoms of each slab alone, for up to three pairs of endings. The values are those of the pair with the highest work of separation less the cost of its two cuts, which is the potential's less what the bare slabs gain in DFT. Band edges are those of the unstrained bulk crystals in HSE06, plus any spin–orbit shift from r²SCAN in VASP, lined up by the atoms' potentials in each slab's middle, and followed to the interface along any field there.", "check_against_measurements": {"summary": "The valence offsets were compared with published measurements on 103 pairs, whatever face was measured, and the conduction offsets on 40, many of them derived from measured gaps. They were 0.91 and 0.93 eV off (root mean square). Half of the valence offsets were within 0.38 eV, but 19 missed by over 1 eV, and the worst by 3.9 eV. Sorted afterwards, those with a face that is said to be made neutral by a partly filled plane, or with a warning of a field, did no better than predicting no change, and those with a gap of over 6 eV were about 1.2 eV off. The work and the dipole are unchecked. About a fifth of the library was added after this comparison: most of its magnets, ordered alloys and semimetals, every crystal of over 24 atoms, and those with Pr, Nd or a noble gas.", "properties": {"valence offset": {"bar": "missed, with a mean error in a change of 0.92 eV, against a bar of 0.35 and 1.76 for predicting no change", "least_change_taken_as_resolved": "0.95 eV"}, "conduction offset": {"bar": "missed, with a mean error in a change of 0.70 eV, against a bar of 0.35 and 1.42 for predicting no change", "least_change_taken_as_resolved": "0.95 eV"}}}, "known_limit": "Our DFT code often warns that a k-mesh, which is shifted off Γ, lacks the crystal's symmetry. For 107 bulk crystals with that warning, the HSE06 gaps were within 0.1 eV of VASP's. Its effect on the slabs is untested.", "warnings": ["Si₃Ge is a small ordered cell, which stands for a crystal whose mixed atoms are usually disordered. Its gap and band edges may differ from a random one's by a few tenths of an eV.", "Nothing tests how far the two crystals would react in time, or whether this interface could be grown. Other faces, endings or oxygen contents can give very different values."], "caution": "Some of these results are doubtful; see the notes after them.", "substrate": {"formula": "Si3Ge", "space_group": "P-4m2", "lattice_lengths_A": [3.868, 3.868, 5.496], "face": "(112)", "cells_in_the_ending": 1, "outer_planes_before_relaxing": "Si₃Ge, Si₃Ge at 2.0 Å", "on_the_relaxed_bare_face": "each element's outermost atom lies at a depth of 0.0 Å for Ge and 0.3 Å for Si", "hse06_gap_eV": 0.82, "r2scan_rvv10_gap_without_spin_orbit_coupling_eV": 0.47, "spin_orbit_coupling_included": true, "bare_ionisation_energy_eV": 5.23, "bare_electron_affinity_eV": 4.41}, "film": {"formula": "BPO4", "space_group": "I-4", "lattice_lengths_A": [4.308, 4.308, 6.648], "face": "(100)", "cells_in_the_ending": 1, "outer_planes_before_relaxing": "O, O at 0.5 Å, BP at 1.1 Å, O at 1.7 Å (the cut goes through a plane of O₂, and leaves it partly filled, with O)", "on_the_relaxed_bare_face": "each element's outermost atom lies at a depth of 0.0 Å for O, 1.0 Å for P and 1.4 Å for B", "note": "The lattice lengths are the unstrained crystal's, and the bare levels the strained film's.", "hse06_gap_eV": 9.64, "r2scan_rvv10_gap_without_spin_orbit_coupling_eV": 8.28, "spin_orbit_coupling_included": false, "bare_ionisation_energy_eV": 11.59, "bare_electron_affinity_eV": 1.95}, "fit": "3 cells of BPO₄(100) on 2 of Si₃Ge(112), with [011] along [11-1], in 84.8 Å² and 266 atoms; the film is strained by +3.8% and −4.9% in the plane and +1.6% along its normal", "values": {"valence_offset_eV": -5.82, "conduction_offset_eV": 2.99, "work_of_separation_J_per_m2": 0.62, "shortest_distance_across_A": 1.74, "interface_dipole_eV": 0.54, "alignment": "straddling (type I), with the lower conduction edge in Si₃Ge and the higher valence edge in Si₃Ge"}, "standard_errors": {}, "definitions": {"valence_offset_eV": "The film's valence edge less the substrate's.", "conduction_offset_eV": "The film's conduction edge less the substrate's.", "work_of_separation_J_per_m2": "The energy to part the interface into two relaxed slabs, with the film still strained.", "shortest_distance_across_A": "The shortest distance between an atom of the substrate and one of the film.", "interface_dipole_eV": "How far joining raises the film's levels against the substrate's, from where a common vacuum level puts them."}, "search": ["the learned potential PET-MAD, with D3's dispersion, relaxed 32 placings, and has a work of separation of 0.78 J/m² for this one", "Si₃Ge ends, before relaxing and in one cell of its face, in Si₃Ge, Si₃Ge at 2.0 Å", "BPO₄ ends, before relaxing and in one cell of its face, in O, O at 0.5 Å, BP at 1.1 Å, O at 1.7 Å (the cut goes through a plane of O₂, and leaves it partly filled, with O)", "Si₃Ge's indices are on its ordered cell's axes, and its (112) is the (110) face of its parent diamond structure", "the far face of Si₃Ge, away from the interface, is capped with hydrogen, which the count of atoms includes"], "other_endings": [], "bonding": "shortest distance across 1.74 Å (O–Si, the film's atom first); contacts within 1.17 times their covalent radii and 0.7 Å of both atoms' shortest: O–Si 3.5 per nm² at 1.74–1.82 Å, B–Si 1.2 per nm² at 2.15 Å, B–Ge 1.2 per nm² at 2.21 Å", "structure": {"cell_A": [[0.0, 7.754, 0.0], [-10.941, 0.0, 0.0], [0.0, 0.0, 57.6]], "symbols": "Si Ge Si Si Si Ge Si Si Si Ge Si Si Si Ge Si Si Si Ge Si Si Si Ge Si Si Si Ge Si Si Si Ge Si Si Si Ge Si Si Si Ge Si Si Si Ge Si Si Si Ge Si Si H H H H Si Ge Si Si Si Ge Si Si Si Ge Si Si Si Ge Si Si Si Ge Si Si Si Ge Si Si Si Ge Si Si Si Ge Si Si Si Ge Si Si Si Ge Si Si Si Ge Si Si Si Ge Si Si H H H H O O B P O O O O B P O O O O B P O O O O B P O O O O B P O O O O B P O O O O B P O O O O B P O O O O B P O O O O B P O O O O B P O O O O B P O O O O B P O O O O B P O O O O B P O O O O B P O O O O B P O O O O B P O O O O B P O O O O B P O O O O B P O O O O B P O O O O B P O O O O B P O O O O B P O O O O B P O O O O B P O O", "substrate_atoms": 104, "positions_from_the_learned_potential_A": [[-4.06, 3.8, 8.09], [-2.75, 5.78, 8.11], [-2.75, 1.87, 8.12], [-4.12, 7.72, 8.13], [-1.36, 1.85, 10.01], [-5.46, 3.82, 10.02], [-5.47, 7.69, 10.04], [-1.37, 5.77, 10.05], [-4.1, 7.66, 11.94], [-2.74, 1.87, 11.96], [-2.73, 5.75, 11.97], [-4.1, 3.84, 11.99], [-1.37, 5.72, 13.88], [-5.47, 7.68, 13.9], [-5.47, 3.8, 13.9], [-1.37, 1.89, 13.92], [-4.1, 3.79, 15.82], [-2.74, 5.75, 15.84], [-2.74, 1.88, 15.84], [-4.1, 7.71, 15.86], [-1.37, 1.86, 17.76], [-5.47, 3.82, 17.78], [-5.47, 7.7, 17.78], [-1.37, 5.78, 17.8], [-4.1, 7.69, 19.7], [-2.74, 1.89, 19.72], [-2.74, 5.77, 19.72], [-4.1, 3.85, 19.73], [-1.37, 5.76, 21.63], [-5.47, 7.72, 21.65], [-5.47, 3.84, 21.65], [-1.37, 1.92, 21.67], [-4.1, 3.83, 23.57], [-2.74, 5.79, 23.59], [-2.74, 1.91, 23.59], [-4.1, 7.75, 23.61], [-1.45, 1.87, 25.58], [-5.43, 3.85, 25.54], [-5.39, 7.73, 25.61], [-1.44, 5.79, 25.63], [-4.16, 7.68, 27.71], [-2.74, 1.89, 27.66], [-2.75, 5.78, 27.65], [-4.1, 3.84, 27.53], [-0.96, 5.77, 29.26], [-5.59, 7.61, 29.76], [-5.67, 3.75, 29.25], [-1.25, 2.2, 29.57], [-4.94, 3.8, 6.88], [-1.85, 5.8, 6.87], [-1.89, 1.84, 6.9], [-4.99, 7.72, 6.91], [-9.53, 3.8, 8.09], [-8.22, 5.78, 8.11], [-8.22, 1.87, 8.12], [-9.59, 7.72, 8.13], [-6.83, 1.85, 10.01], [-10.94, 3.82, 10.02], [-0.0, 7.69, 10.04], [-6.84, 5.77, 10.05], [-9.57, 7.66, 11.94], [-8.21, 1.87, 11.96], [-8.2, 5.75, 11.97], [-9.57, 3.84, 11.99], [-6.84, 5.72, 13.88], [0.0, 7.68, 13.9], [0.0, 3.8, 13.9], [-6.84, 1.89, 13.92], [-9.57, 3.79, 15.82], [-8.21, 5.75, 15.84], [-8.21, 1.88, 15.84], [-9.57, 7.71, 15.86], [-6.84, 1.86, 17.76], [0.0, 3.82, 17.78], [0.0, 7.7, 17.78], [-6.84, 5.78, 17.8], [-9.57, 7.69, 19.7], [-8.21, 1.89, 19.72], [-8.21, 5.77, 19.72], [-9.57, 3.85, 19.73], [-6.84, 5.76, 21.63], [0.0, 7.72, 21.65], [0.0, 3.84, 21.65], [-6.84, 1.92, 21.67], [-9.57, 3.83, 23.57], [-8.21, 5.79, 23.59], [-8.21, 1.91, 23.59], [-9.57, 7.75, 23.61], [-6.76, 1.88, 25.48], [-0.07, 3.82, 25.47], [-0.08, 7.72, 25.46], [-6.77, 5.83, 25.49], [-9.49, 7.75, 27.21], [-8.16, 1.92, 27.38], [-8.27, 5.77, 27.26], [-9.57, 3.84, 27.33], [-6.82, 5.75, 29.0], [-0.16, 0.2, 28.82], [-10.56, 3.91, 29.39], [-7.0, 1.76, 29.48], [-10.41, 3.8, 6.88], [-7.32, 5.8, 6.87], [-7.36, 1.84, 6.9], [-10.46, 7.72, 6.91], [-5.3, 3.26, 50.73], [-4.77, 5.73, 50.19], [-4.44, 6.75, 49.34], [-5.37, 4.33, 49.75], [-6.86, 4.74, 49.28], [-1.78, 2.05, 48.49], [-4.63, 4.16, 48.38], [-5.03, 1.85, 47.98], [-4.61, 3.12, 47.39], [-1.83, 3.12, 47.36], [-3.25, 3.07, 46.82], [-5.53, 3.37, 46.27], [-4.53, 0.23, 46.2], [-5.02, 5.73, 45.75], [-4.58, 6.98, 45.14], [-5.5, 4.4, 45.14], [-6.9, 4.38, 44.51], [-1.89, 2.1, 44.08], [-4.51, 4.11, 44.01], [-4.99, 1.85, 43.56], [-4.57, 3.11, 42.95], [-1.85, 3.12, 42.94], [-3.25, 3.09, 42.33], [-5.54, 3.4, 41.89], [-4.51, 0.23, 41.82], [-4.99, 5.72, 41.37], [-4.57, 6.98, 40.76], [-5.5, 4.41, 40.76], [-6.9, 4.38, 40.14], [-1.89, 2.1, 39.7], [-4.51, 4.11, 39.63], [-4.99, 1.85, 39.18], [-4.57, 3.11, 38.57], [-1.85, 3.12, 38.57], [-3.25, 3.09, 37.95], [-5.54, 3.4, 37.52], [-4.51, 0.23, 37.44], [-4.99, 5.72, 36.99], [-4.54, 6.99, 36.39], [-5.48, 4.41, 36.39], [-6.89, 4.4, 35.74], [-1.82, 2.04, 35.21], [-4.47, 4.08, 35.28], [-4.87, 1.81, 34.72], [-4.49, 3.13, 34.21], [-1.78, 3.03, 34.03], [-3.22, 3.16, 33.51], [-5.51, 3.49, 33.2], [-4.57, 0.22, 32.86], [-5.44, 5.86, 32.32], [-4.72, 7.04, 31.77], [-5.63, 4.38, 32.0], [-7.11, 4.09, 31.55], [-4.81, 3.95, 30.78], [-8.95, 0.68, 50.73], [-8.42, 3.14, 50.19], [-8.08, 4.16, 49.34], [-9.02, 1.74, 49.75], [-10.51, 2.15, 49.28], [-5.42, 7.22, 48.49], [-8.28, 1.57, 48.38], [-8.68, 7.02, 47.98], [-8.25, 0.54, 47.39], [-5.48, 0.53, 47.36], [-6.9, 0.48, 46.82], [-9.17, 0.79, 46.27], [-8.17, 5.4, 46.2], [-8.67, 3.14, 45.75], [-8.23, 4.39, 45.14], [-9.14, 1.82, 45.14], [-10.55, 1.8, 44.51], [-5.54, 7.27, 44.08], [-8.16, 1.52, 44.01], [-8.64, 7.02, 43.56], [-8.22, 0.52, 42.95], [-5.5, 0.54, 42.94], [-6.9, 0.5, 42.33], [-9.19, 0.81, 41.89], [-8.16, 5.4, 41.82], [-8.64, 3.14, 41.37], [-8.22, 4.4, 40.76], [-9.14, 1.83, 40.76], [-10.55, 1.8, 40.14], [-5.54, 7.27, 39.7], [-8.16, 1.52, 39.63], [-8.64, 7.02, 39.18], [-8.22, 0.52, 38.57], [-5.5, 0.54, 38.57], [-6.9, 0.5, 37.95], [-9.19, 0.81, 37.52], [-8.16, 5.4, 37.44], [-8.64, 3.14, 36.99], [-8.21, 4.4, 36.41], [-9.12, 1.83, 36.39], [-10.51, 1.81, 35.75], [-5.46, 7.24, 35.25], [-8.12, 1.55, 35.25], [-8.59, 7.04, 34.82], [-8.14, 0.55, 34.22], [-5.42, 0.52, 34.12], [-6.84, 0.56, 33.57], [-9.07, 0.81, 33.12], [-8.22, 5.36, 33.1], [-9.1, 3.22, 32.54], [-8.2, 4.22, 32.38], [-9.13, 1.76, 31.94], [-10.47, 1.42, 31.32], [-8.04, 1.63, 30.89], [-1.66, 5.85, 50.73], [-1.13, 0.56, 50.19], [-0.79, 1.58, 49.34], [-1.73, 6.91, 49.75], [-3.21, 7.32, 49.28], [-9.07, 4.63, 48.49], [-0.99, 6.74, 48.38], [-1.38, 4.43, 47.98], [-0.96, 5.71, 47.39], [-9.12, 5.7, 47.36], [-10.55, 5.65, 46.82], [-1.88, 5.96, 46.27], [-0.88, 2.81, 46.2], [-1.37, 0.56, 45.75], [-0.93, 1.81, 45.14], [-1.85, 6.99, 45.14], [-3.25, 6.97, 44.51], [-9.19, 4.69, 44.08], [-0.86, 6.69, 44.01], [-1.35, 4.43, 43.56], [-0.93, 5.69, 42.95], [-9.14, 5.71, 42.94], [-10.55, 5.67, 42.33], [-1.89, 5.98, 41.89], [-0.86, 2.82, 41.82], [-1.35, 0.55, 41.37], [-0.93, 1.82, 40.76], [-1.85, 7.0, 40.76], [-3.25, 6.97, 40.14], [-9.19, 4.69, 39.7], [-0.86, 6.69, 39.63], [-1.35, 4.43, 39.18], [-0.93, 5.69, 38.57], [-9.14, 5.71, 38.57], [-10.55, 5.67, 37.95], [-1.89, 5.98, 37.52], [-0.86, 2.82, 37.44], [-1.35, 0.55, 36.99], [-0.9, 1.82, 36.37], [-1.84, 6.99, 36.4], [-3.23, 6.99, 35.75], [-9.22, 4.71, 35.35], [-0.85, 6.6, 35.3], [-1.18, 4.31, 34.61], [-0.93, 5.68, 34.19], [-9.2, 5.76, 34.26], [-10.55, 5.82, 33.54], [-2.01, 6.04, 33.27], [-0.98, 2.64, 32.77], [-1.6, 0.45, 32.15], [-0.98, 1.68, 31.66], [-2.02, 6.75, 31.93], [-3.42, 6.65, 31.31], [-1.15, 5.97, 30.96]], "relaxed_positions_A": [[-4.06, 3.8, 8.09], [-2.75, 5.78, 8.11], [-2.75, 1.87, 8.12], [-4.12, 7.72, 8.13], [-1.36, 1.85, 10.01], [-5.46, 3.82, 10.02], [-5.47, 7.69, 10.04], [-1.37, 5.77, 10.05], [-4.1, 7.66, 11.94], [-2.74, 1.87, 11.96], [-2.73, 5.75, 11.97], [-4.1, 3.84, 11.99], [-1.37, 5.72, 13.88], [-5.47, 7.68, 13.9], [-5.47, 3.8, 13.9], [-1.37, 1.89, 13.92], [-4.1, 3.79, 15.82], [-2.74, 5.75, 15.84], [-2.74, 1.88, 15.84], [-4.1, 7.71, 15.86], [-1.37, 1.86, 17.76], [-5.47, 3.82, 17.78], [-5.47, 7.7, 17.78], [-1.37, 5.78, 17.8], [-4.1, 7.69, 19.7], [-2.74, 1.89, 19.72], [-2.74, 5.77, 19.72], [-4.1, 3.85, 19.73], [-1.37, 5.76, 21.63], [-5.47, 7.72, 21.65], [-5.47, 3.84, 21.65], [-1.37, 1.92, 21.67], [-4.1, 3.83, 23.57], [-2.74, 5.79, 23.59], [-2.74, 1.91, 23.59], [-4.1, 7.75, 23.61], [-1.46, 1.9, 25.59], [-5.43, 3.86, 25.53], [-5.38, 7.72, 25.62], [-1.43, 5.8, 25.62], [-4.17, 7.69, 27.74], [-2.77, 1.9, 27.67], [-2.74, 5.79, 27.66], [-4.15, 3.87, 27.57], [-0.92, 5.74, 29.27], [-5.67, 7.55, 29.72], [-5.84, 3.92, 29.24], [-1.19, 2.19, 29.54], [-4.94, 3.8, 6.88], [-1.85, 5.8, 6.87], [-1.89, 1.84, 6.9], [-4.99, 7.72, 6.91], [-9.53, 3.8, 8.09], [-8.22, 5.78, 8.11], [-8.22, 1.87, 8.12], [-9.59, 7.72, 8.13], [-6.83, 1.85, 10.01], [-10.94, 3.82, 10.02], [-0.0, 7.69, 10.04], [-6.84, 5.77, 10.05], [-9.57, 7.66, 11.94], [-8.21, 1.87, 11.96], [-8.2, 5.75, 11.97], [-9.57, 3.84, 11.99], [-6.84, 5.72, 13.88], [0.0, 7.68, 13.9], [0.0, 3.8, 13.9], [-6.84, 1.89, 13.92], [-9.57, 3.79, 15.82], [-8.21, 5.75, 15.84], [-8.21, 1.88, 15.84], [-9.57, 7.71, 15.86], [-6.84, 1.86, 17.76], [0.0, 3.82, 17.78], [0.0, 7.7, 17.78], [-6.84, 5.78, 17.8], [-9.57, 7.69, 19.7], [-8.21, 1.89, 19.72], [-8.21, 5.77, 19.72], [-9.57, 3.85, 19.73], [-6.84, 5.76, 21.63], [0.0, 7.72, 21.65], [0.0, 3.84, 21.65], [-6.84, 1.92, 21.67], [-9.57, 3.83, 23.57], [-8.21, 5.79, 23.59], [-8.21, 1.91, 23.59], [-9.57, 7.75, 23.61], [-6.76, 1.88, 25.49], [-0.06, 3.83, 25.5], [-0.1, 7.74, 25.45], [-6.77, 5.83, 25.49], [-9.48, 7.73, 27.18], [-8.18, 1.93, 27.39], [-8.19, 5.78, 27.3], [-9.56, 3.88, 27.36], [-7.33, 5.8, 29.44], [-0.13, 0.16, 28.84], [-10.48, 3.91, 29.47], [-6.96, 1.79, 29.45], [-10.41, 3.8, 6.88], [-7.32, 5.8, 6.87], [-7.36, 1.84, 6.9], [-10.46, 7.72, 6.91], [-5.31, 3.27, 50.72], [-4.78, 5.73, 50.18], [-4.44, 6.75, 49.33], [-5.38, 4.33, 49.74], [-6.86, 4.74, 49.28], [-1.78, 2.05, 48.48], [-4.64, 4.16, 48.37], [-5.03, 1.85, 47.98], [-4.61, 3.13, 47.38], [-1.83, 3.12, 47.35], [-3.26, 3.07, 46.81], [-5.53, 3.38, 46.26], [-4.53, 0.23, 46.19], [-5.02, 5.73, 45.74], [-4.58, 6.98, 45.13], [-5.5, 4.4, 45.13], [-6.9, 4.38, 44.51], [-1.9, 2.11, 44.07], [-4.51, 4.11, 44.0], [-5.0, 1.85, 43.55], [-4.58, 3.11, 42.94], [-1.85, 3.12, 42.93], [-3.26, 3.09, 42.32], [-5.54, 3.4, 41.88], [-4.51, 0.23, 41.81], [-5.0, 5.73, 41.36], [-4.58, 6.99, 40.75], [-5.5, 4.42, 40.75], [-6.9, 4.38, 40.13], [-1.9, 2.11, 39.7], [-4.51, 4.11, 39.62], [-5.0, 1.85, 39.17], [-4.58, 3.11, 38.56], [-1.85, 3.12, 38.56], [-3.26, 3.09, 37.94], [-5.54, 3.4, 37.51], [-4.51, 0.23, 37.43], [-5.0, 5.73, 36.98], [-4.56, 6.99, 36.35], [-5.48, 4.41, 36.37], [-6.89, 4.4, 35.74], [-1.82, 2.05, 35.21], [-4.44, 4.07, 35.3], [-4.86, 1.8, 34.72], [-4.47, 3.12, 34.19], [-1.76, 3.02, 34.01], [-3.2, 3.14, 33.51], [-5.46, 3.5, 33.23], [-4.58, 0.2, 32.84], [-5.51, 5.85, 32.31], [-4.79, 7.03, 31.68], [-5.64, 4.37, 31.99], [-7.1, 3.92, 31.66], [-4.84, 3.95, 30.76], [-8.95, 0.68, 50.72], [-8.42, 3.15, 50.18], [-8.09, 4.17, 49.33], [-9.02, 1.75, 49.74], [-10.51, 2.15, 49.28], [-5.43, 7.22, 48.48], [-8.28, 1.57, 48.37], [-8.68, 7.02, 47.98], [-8.26, 0.54, 47.38], [-5.48, 0.53, 47.35], [-6.9, 0.49, 46.81], [-9.18, 0.79, 46.26], [-8.18, 5.4, 46.19], [-8.67, 3.14, 45.74], [-8.23, 4.4, 45.13], [-9.15, 1.82, 45.13], [-10.55, 1.8, 44.51], [-5.54, 7.28, 44.07], [-8.16, 1.53, 44.0], [-8.64, 7.02, 43.55], [-8.22, 0.53, 42.94], [-5.5, 0.54, 42.93], [-6.9, 0.51, 42.32], [-9.19, 0.81, 41.88], [-8.16, 5.4, 41.81], [-8.64, 3.14, 41.36], [-8.22, 4.4, 40.75], [-9.15, 1.83, 40.75], [-10.55, 1.8, 40.13], [-5.54, 7.28, 39.7], [-8.16, 1.53, 39.62], [-8.64, 7.02, 39.17], [-8.22, 0.53, 38.56], [-5.5, 0.54, 38.56], [-6.9, 0.51, 37.94], [-9.19, 0.81, 37.51], [-8.16, 5.4, 37.43], [-8.64, 3.14, 36.98], [-8.22, 4.41, 36.38], [-9.12, 1.83, 36.37], [-10.52, 1.81, 35.74], [-5.47, 7.25, 35.24], [-8.12, 1.53, 35.25], [-8.59, 7.03, 34.79], [-8.14, 0.55, 34.18], [-5.41, 0.51, 34.08], [-6.84, 0.56, 33.56], [-9.07, 0.81, 33.13], [-8.24, 5.32, 33.07], [-9.18, 3.19, 32.51], [-8.23, 4.16, 32.35], [-9.17, 1.72, 31.9], [-10.52, 1.32, 31.36], [-8.09, 1.58, 30.86], [-1.66, 5.85, 50.72], [-1.13, 0.56, 50.18], [-0.79, 1.58, 49.33], [-1.73, 6.91, 49.74], [-3.22, 7.32, 49.28], [-9.07, 4.63, 48.48], [-0.99, 6.74, 48.37], [-1.39, 4.43, 47.98], [-0.96, 5.71, 47.38], [-9.13, 5.7, 47.35], [-10.55, 5.66, 46.81], [-1.88, 5.96, 46.26], [-0.88, 2.81, 46.19], [-1.38, 0.56, 45.74], [-0.94, 1.81, 45.13], [-1.85, 6.99, 45.13], [-3.26, 6.97, 44.51], [-9.19, 4.69, 44.07], [-0.87, 6.7, 44.0], [-1.35, 4.43, 43.55], [-0.93, 5.69, 42.94], [-9.15, 5.71, 42.93], [-10.55, 5.68, 42.32], [-1.9, 5.98, 41.88], [-0.87, 2.82, 41.81], [-1.35, 0.56, 41.36], [-0.93, 1.82, 40.75], [-1.85, 7.0, 40.75], [-3.26, 6.97, 40.13], [-9.19, 4.69, 39.7], [-0.87, 6.7, 39.62], [-1.35, 4.43, 39.17], [-0.93, 5.69, 38.56], [-9.15, 5.71, 38.56], [-10.55, 5.68, 37.94], [-1.9, 5.98, 37.51], [-0.87, 2.82, 37.43], [-1.35, 0.56, 36.98], [-0.91, 1.82, 36.34], [-1.84, 6.99, 36.37], [-3.23, 6.99, 35.75], [-9.21, 4.72, 35.33], [-0.85, 6.6, 35.29], [-1.17, 4.31, 34.6], [-0.95, 5.68, 34.15], [-9.2, 5.76, 34.21], [-10.56, 5.82, 33.53], [-2.03, 6.05, 33.28], [-0.97, 2.6, 32.77], [-1.68, 0.44, 32.13], [-1.02, 1.64, 31.61], [-2.07, 6.74, 31.91], [-3.46, 6.59, 31.3], [-1.17, 5.95, 30.98]], "largest_force_eV_per_A": 0.162}, "notes_on_the_results": {"warnings": ["Alone, the slab of Si₃Ge has states deep in its gap, as a face that isn't fully reconstructed does. Its bare levels, the dipole and the work may therefore be far from a real surface's, and so may the line-up where the crystals hardly bond.", "BPO₄'s bare levels, and so the dipole, are those of its partly filled plane, and may be far from a real surface's. So may the line-up, where the crystals hardly bond."]}, "run_times": ["structure search with the learned potential PET-MAD and D3 (266 atoms): 1,161 s on 16 vCPUs (Intel Xeon).", "r²SCAN+rVV10 potentials and edges of a bulk crystal in our DFT code, 2 runs (4 to 6 atoms): 4 to 7 s each on 16 vCPUs (AMD EPYC).", "HSE06 band edges of a bulk crystal in our DFT code, 2 runs (4 to 6 atoms): 7 s each on 16 vCPUs (AMD EPYC).", "r²SCAN+rVV10 relaxation of a slab in our DFT code, 3 runs (104 to 266 atoms): 83 to 1,250 s each on 16 vCPUs (AMD EPYC).", "r²SCAN+rVV10 single point of a slab in our DFT code, 3 runs (104 to 266 atoms): 58 to 356 s each on 16 vCPUs (AMD EPYC)."]}